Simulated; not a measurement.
{"formula": "Fr3KHg2F9", "space_group": "P-3m1", "property": "relaxed structure and formation energy", "method": {"name": "r²SCAN", "program": "dft", "known_error": "On oxides and halides in our tests, it missed measured formation enthalpies by 0.07 eV per atom and volumes by 1% on average."}, "notes": ["A learned potential took the relaxation's first steps, and DFT finished it. No distortion of lower symmetry was looked for, except any that an order of spins or orbitals brings, so the crystal may be unstable against one.", "The values with spin–orbit coupling rest on a further run, with no atom moved and the spins started along c. All the others leave it out.", "The hull is built from a list of measured and predicted phases of these elements, in the same method. Most of those were relaxed by a learned potential and then loosely by DFT, which in a few left the potential's cell as it was.", "The states at the Fermi level are averaged over about 0.1 eV.", "A label such as Fr1 counts that element's sites, in the structure's order.", "Our list of phases has no other structure of this formula, so none was compared.", "Nearly all the compounds of Fr from which the hull is built are copies of like elements' compounds, so a missing competing phase is likelier than usual.", "Francium has no stable isotope, so this crystal is radioactive.", "Without a U, r²SCAN can turn an insulating oxide or halide with moments into a metal.", "r²SCAN can give a metal moments that are too large, or that the real one lacks, and can choose the wrong order."], "caution": "Some of these results are doubtful; see the notes after them.", "structure": {"cell": {"a": 6.601, "c": 8.11}, "sites": [["Fr", "1a", 0, 0, 0], ["Fr", "2d", "1/3", "2/3", 0.3447], ["K", "1b", 0, 0, 0.5], ["Hg", "2d", "1/3", "2/3", 0.8453], ["F", "3e", 0.5, 0, 0], ["F", "6i", 0.1764, 0.8236, 0.6896]], "relaxed_in": "r²SCAN", "before_relaxation": {"source": "a guess, made by putting other elements into another crystal's structure, with its cell estimated from like compounds, by learned potentials and a fit to DFT's volumes", "space_group": "P-3m1", "cell": {"a": 6.642, "c": 8.166}, "sites": [["Fr", "1a", 0, 0, 0], ["Fr", "2d", "1/3", "2/3", 0.3458], ["K", "1b", 0, 0, 0.5], ["Hg", "2d", "1/3", "2/3", 0.8435], ["F", "3e", 0.5, 0, 0], ["F", "6i", 0.1756, 0.8244, 0.6879]]}}, "values": {"formation_energy_eV_per_atom": -2.282, "energy_above_hull_meV_per_atom": 9, "band_gap_eV": 0.0, "states_at_fermi_level_per_eV_per_atom": 0.2, "unenhanced_sommerfeld_coefficient_mJ_per_K2_per_mol_of_atoms": 0.48, "density_g_per_cm3": 6.95, "volume_Å3_per_atom": 20.4, "magnetic_order": "ferromagnetic", "kind_of_order_is_decided_in_this_method": false, "net_moment_μB_per_formula_unit": 1.0, "formation_energy_with_spin_orbit_eV_per_atom": -2.282, "band_gap_with_spin_orbit_eV": 0.0, "states_at_fermi_level_with_spin_orbit_per_eV_per_atom": 0.21, "dimensions_of_bonding": 3, "is_polar": false, "nearest_neighbours_Å": {"Hg–F": 2.19, "K–F": 2.54, "Fr–F": 3.23}, "neighbours": {"Fr1": "12 F (6 at 3.23 and 6 at 3.30 Å) [FrF₁₂ cuboctahedron]", "Fr2": "12 F (6 at 3.31, 3 at 3.32 and 3 at 3.38 Å) [FrF₁₂ cuboctahedron]", "K": "6 F at 2.54 Å [KF₆ octahedron]", "Hg": "6 F (3 at 2.19 and 3 at 2.28 Å) [HgF₆ octahedron]", "F1": "2 Hg at 2.28 Å (180° apart) and 4 Fr (2 at 3.30 and 2 at 3.38 Å)", "F2": "1 Hg at 2.19 Å, 1 K at 2.54 Å and 4 Fr (1 at 3.23, 2 at 3.31 and 1 at 3.32 Å)"}, "lowest_mixture_of_other_formulas": [{"formula": "Fr4KHg3F12", "space_group": "Im-3m", "share_of_atoms": 0.667, "formation_energy_eV_per_atom": -2.269, "structure_is_by_analogy": true}, {"formula": "Fr2KHgF6", "space_group": "Fm-3m", "share_of_atoms": 0.333, "formation_energy_eV_per_atom": -2.335, "structure_is_by_analogy": true}], "energy_above_that_mixture_meV_per_atom": 9}, "notes_on_the_results": {"notes": ["Through its 6 F, Hg shares corners with 3 Hg (Hg–F–Hg 180°). That count leaves out Fr and K.", "The formation energy is relative to bcc Fr (a calculated form, as the solid has never been made), bcc K, solid Hg and F₂ molecules.", "The relaxed crystal is itself among the listed phases, one built by analogy with a form of Cs₃KHg₂F₉.", "The magnetic order is undecided, since the lowest states are too close to rank with confidence.", "The Hg ions lie on a symmetry axis and, by a rough count from the net moment, may have their d level partly filled. Uniform strains that split it led to no clearly lower state, but no run started from a Jahn–Teller distortion that alternates from ion to ion. So r²SCAN could have missed a gap that needs such a distortion, or an order of the orbitals or charges.", "Its Fermi level lies about 0.2 eV below a gap of about 2.7 eV, with 1 hole between them for every 15 atoms."]}, "run_times": {"relaxation_and_ground_state": ["The learned potential PET-MAD, first guess at the structure, which DFT may not use (15 atoms): 8 s on 4 vCPUs (AMD EPYC).", "r²SCAN single point, 5 runs (15 atoms): from 31 s (36 k-points, spin-polarised) to 3.5 min (100 k-points, spin-polarised, light settings) on 4 vCPUs, summing to 7.0 min.", "r²SCAN single point, 13 runs (spin-polarised): from 12 s (15 atoms, 144 k-points, light settings) to 2.0 min (15 atoms, 72 k-points, light settings) on 16 vCPUs, summing to 12 min.", "r²SCAN relaxation (15 atoms, 144 k-points, spin-polarised, 5 steps): 63 s on 16 vCPUs (Intel Xeon).", "r²SCAN single point with band energies, 2 runs (15 atoms, 288 k-points, spin-polarised): 20 s (bands at 23 k-points) and 90 s (bands at 104 k-points) on 16 vCPUs.", "r²SCAN single point with density of states (15 atoms, 72 k-points, 576-point k-mesh for the density of states, spin-polarised): 41 s on 16 vCPUs (Intel Xeon).", "r²SCAN+SOC single point with density of states (15 atoms, 72 k-points, 576-point k-mesh for the density of states): 4.6 min on 16 vCPUs (Intel Xeon).", "Together these used 5.8 vCPU-hours."]}}